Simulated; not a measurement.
{"formula": "Na6HgO4", "space_group": "P6_3mc", "property": "orbital make-up of the electronic states", "method": {"name": "r²SCAN, with Löwdin's projections of the states", "program": "our DFT code", "known_error": "In our tests on 61 crystals, our DFT code and VASP agreed within 0.05 eV on a centre and 1 point on a share nine times in ten, but another choice of orbitals often changes a share by 10 to 60% of itself, and typically moves a centre by 0.1 eV, or by 0.3 for an early metal's d and 0.7 for a metal's p."}, "notes": ["Our DFT code projects the states on free atoms' orbitals, made orthogonal by Löwdin's method, and our own script averages over energy, so counts and shares are approximate.", "A shell's centre is the mean energy of the middle 80% of its filled states, over all its element's atoms, and its marks are the means around their 10% and 90% points. Its count includes its share of the bonds, so a formally empty shell has one too.", "What a shell has below the lowest energy that is counted, as in the 2s bands of N, O and F, is left out, so its count can be short.", "Energies are from the valence-band top, and states are counted down to −12 eV, or −17 for Hg 5d. A shell may have gaps between its marks, so its centre is a mean and needn't be a level. Weight in a distant band can pull a mark far out, and the centre too.", "The shares of the highest filled and the lowest empty state are means over any states that are degenerate with them. Those within 0.3 eV can differ, since a flatter band nearby can outweigh that state.", "These states are calculated without spin–orbit coupling, which would split Hg 5d.", "The remaining notes are on the crystal's structure and ground state.", "The gap in r²SCAN is typically 20 to 30% too narrow, by our tests."], "caution": "Some of these results are doubtful; see the notes after them.", "values": {"filled_shells": {"Hg 5d": {"electrons_per_atom": 9.9, "centre_eV": -5.58, "lower_mark_eV": -5.7, "upper_mark_eV": -3.5}, "O 2p": {"electrons_per_atom": 5.3, "centre_eV": -0.98, "lower_mark_eV": -3.0, "upper_mark_eV": -0.2}}, "shares_within_0.3_eV_of_the_valence_band_top_percent": {"O 2p": 89, "Hg 5d": 8, "the rest": 3}, "shares_within_0.3_eV_of_the_conduction_band_bottom_percent": {"O 2p": 23, "the rest": 77}, "shares_of_the_highest_filled_state_percent": {"O 2p": 91, "Hg 5d": 7, "the rest": 2}, "shares_of_the_lowest_empty_state_percent": {"O 2p": 16, "the rest": 84}}, "structure": {"cell": {"a": 7.861, "c": 5.982}, "sites": [["Na", "6c", 0.1386, 0.8614, 0], ["Na", "6c", 0.4593, 0.5407, 0.3543], ["Hg", "2b", "1/3", "2/3", 0.748], ["O", "2b", "1/3", "2/3", 0.1124], ["O", "6c", 0.178, 0.822, 0.6047]], "relaxed_in": "r²SCAN", "starting_structure": "a guess, made by putting other elements into a known structure and scaling its cell"}, "ground_state": {"method": "r²SCAN", "program": "our DFT code", "energy_above_hull_meV_per_atom": 102, "magnetic_order": "none"}, "notes_on_the_results": {"notes": ["The rest of the states lies in shells that aren't named, such as most elements' outer s, or in no orbital, as between the atoms. At the conduction-band bottom it is so large that the named shells are a poor description. Most metals' empty p shells aren't projected on, so their neighbours' counts and shares take in part of that weight."]}, "run_times": {"this_property": ["Our DFT code, r²SCAN single point with density of states (22 atoms, 80 k-points, 640-point k-mesh for the density of states): 72 s on 16 vCPUs (Intel Xeon)."]}}